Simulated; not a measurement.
{"formula": "La3Pt5Si", "space_group": "Imma", "property": "Bader charges", "method": {"name": "r²SCAN, with Bader's analysis of the density", "program": "our DFT code", "known_error": "In our tests on over 100 crystals, our DFT code's and VASP's mean charges of an element differed by 0.01 e in the median, and by about 0.3 e at most, in perchlorates, where our DFT code's match a calculation with all the electrons."}, "notes": ["A Bader charge is not an oxidation state: in a salt it's usually smaller, and in an alloy it also counts how the atoms share the space.", "Our own script averages the atoms' charges, and gives any maximum of the density on a bond between two like atoms of a non-metal or metalloid to those atoms.", "Electrons between the atoms, as in an electride, count as an atom's unless the density has a maximum there.", "The values leave out spin–orbit coupling."], "values": {"mean_charges_e": {"La": 1.6, "Pt": -1.13, "Si": 0.84}, "mean_basin_volumes_Å3": {"La": 19.9, "Pt": 23.5, "Si": 10.9}}, "structure": {"cell": {"a": 7.499, "b": 13.181, "c": 7.62}, "sites": [["La", "4e", 0, 0.25, 0.631], ["La", "8h", 0, 0.0487, 0.2746], ["Pt", "4c", 0.25, 0.25, 0.25], ["Pt", "16j", 0.1981, 0.1095, 0.936], ["Si", "4e", 0, 0.25, 0.0395]], "relaxed_in": "r²SCAN", "starting_structure": "a guess, made by putting other elements into another crystal's structure, and relaxing or resizing it with learned potentials"}, "ground_state": {"method": "r²SCAN", "program": "our DFT code", "energy_above_hull_meV_per_atom": 16, "magnetic_order": "none"}, "run_times": {"this_property": ["Our DFT code, r²SCAN single point with Bader charges (18 atoms, 245 k-points): 35 s on 16 vCPUs (Intel Xeon)."]}}